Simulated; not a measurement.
{"material": "R-3c Al₂O₃(01-12) on Pna2₁ LiB₃O₅(100)", "family": "junctions of semiconductors and insulators", "design": {"substrate": "LiB3O5", "film": "Al2O3", "fit": 1}, "method": "One abrupt interface between two stoichiometric slabs in vacuum, at 0 K, with the film strained to the substrate. Indices are on the axes of each space group's standard setting. Each crystal was relaxed beforehand in r²SCAN+rVV10 in VASP. The learned potential PET-MAD ranked its faces and endings, and with D3 chose the arrangement, and but for magnetic metals and some other magnets set the film's thinning and inner displacements and each slab's far face, which DFT holds as they are. r²SCAN+rVV10 in our DFT code (PAW, 480 eV, dipole correction) relaxed up to 6 Å on each side of the interface, and the same atoms of each slab alone, for up to three pairs of endings. The values are those of the pair with the highest work of separation less the cost of its two cuts, which is the potential's less what the bare slabs gain in DFT. Band edges are those of the unstrained bulk crystals in HSE06, plus any spin–orbit shift from r²SCAN in VASP, lined up by the atoms' potentials in each slab's middle, and followed to the interface along any field there.", "check_against_measurements": {"summary": "The valence offsets were compared with published measurements on 103 pairs, whatever face was measured, and the conduction offsets on 40, many of them derived from measured gaps. They were 0.91 and 0.93 eV off (root mean square). Half of the valence offsets were within 0.38 eV, but 19 missed by over 1 eV, and the worst by 3.9 eV. Sorted afterwards, those with a face that is said to be made neutral by a partly filled plane, or with a warning of a field, did no better than predicting no change, and those with a gap of over 6 eV were about 1.2 eV off. The work and the dipole are unchecked. About a fifth of the library was added after this comparison: most of its magnets, ordered alloys and semimetals, every crystal of over 24 atoms, and those with Pr, Nd or a noble gas.", "properties": {"valence offset": {"bar": "missed, with a mean error in a change of 0.92 eV, against a bar of 0.35 and 1.76 for predicting no change", "least_change_taken_as_resolved": "0.95 eV"}, "conduction offset": {"bar": "missed, with a mean error in a change of 0.70 eV, against a bar of 0.35 and 1.42 for predicting no change", "least_change_taken_as_resolved": "0.95 eV"}}}, "known_limit": "Our DFT code often warns that a k-mesh, which is shifted off Γ, lacks the crystal's symmetry. For 107 bulk crystals with that warning, the HSE06 gaps were within 0.1 eV of VASP's. Its effect on the slabs is untested.", "warnings": ["Only those faces of LiB₃O₅ that have small cells were tried, so it may have one of lower energy.", "Nothing tests how far the two crystals would react in time, or whether this interface could be grown. Other faces, endings or oxygen contents can give very different values."], "caution": "Some of these results are doubtful; see the notes after them.", "substrate": {"formula": "LiB3O5", "space_group": "Pna2_1", "lattice_lengths_A": [8.302, 7.328, 5.168], "face": "(100)", "cells_in_the_ending": 1, "outer_planes_before_relaxing": "LiO, B at 1.1 Å, O₂ at 1.6 Å, BO at 2.3 Å (the cut goes through a plane of LiO₂, and leaves it partly filled, with LiO)", "on_the_relaxed_bare_face": "each element's outermost atom lies at a depth of 0.0 Å for O, 0.2 Å for Li and 0.9 Å for B", "hse06_gap_eV": 8.42, "r2scan_rvv10_gap_without_spin_orbit_coupling_eV": 7.15, "spin_orbit_coupling_included": false, "bare_ionisation_energy_eV": 9.12, "bare_electron_affinity_eV": 0.7}, "film": {"formula": "Al2O3", "space_group": "R-3c", "lattice_lengths_A": [4.749, 4.749, 12.952], "face": "(01-12)", "cells_in_the_ending": 1, "outer_planes_before_relaxing": "O₂, Al₂ at 0.4 Å, O₂ at 1.1 Å, Al₂ at 1.8 Å", "on_the_relaxed_bare_face": "each element's outermost atom lies at a depth of 0.0 Å for O and 0.4 Å for Al", "note": "The lattice lengths are the unstrained crystal's, and the bare levels the strained film's.", "hse06_gap_eV": 8.2, "r2scan_rvv10_gap_without_spin_orbit_coupling_eV": 7.18, "spin_orbit_coupling_included": false, "bare_ionisation_energy_eV": 8.31, "bare_electron_affinity_eV": 0.11}, "fit": "3 cells of Al₂O₃(01-12) on 2 of LiB₃O₅(100), with [01-1-1] along [001], in 75.7 Å² and 330 atoms; the film is strained by +2.9% and +1.1% in the plane and −1.2% along its normal", "values": {"valence_offset_eV": 0.25, "conduction_offset_eV": 0.02, "work_of_separation_J_per_m2": 1.4, "shortest_distance_across_A": 1.4, "interface_dipole_eV": -0.56, "alignment": "between types I and II, as the two conduction edges are nearly level"}, "standard_errors": {}, "definitions": {"valence_offset_eV": "The film's valence edge less the substrate's.", "conduction_offset_eV": "The film's conduction edge less the substrate's.", "work_of_separation_J_per_m2": "The energy to part the interface into two relaxed slabs, with the film still strained.", "shortest_distance_across_A": "The shortest distance between an atom of the substrate and one of the film.", "interface_dipole_eV": "How far joining raises the film's levels against the substrate's, from where a common vacuum level puts them."}, "search": ["the learned potential PET-MAD, with D3's dispersion, relaxed 32 placings of 2 pairs of endings, and has a work of separation of 1.46 J/m² for this one", "LiB₃O₅ ends, before relaxing and in one cell of its face, in LiO, B at 1.1 Å, O₂ at 1.6 Å, BO at 2.3 Å (the cut goes through a plane of LiO₂, and leaves it partly filled, with LiO)", "Al₂O₃ ends, before relaxing and in one cell of its face, in O₂, Al₂ at 0.4 Å, O₂ at 1.1 Å, Al₂ at 1.8 Å"], "other_endings": ["in the same DFT with LiB₃O₅ ending in O, B at 0.4 Å, BO at 0.7 Å, LiO₂ at 1.2 Å (the cut goes through a plane of O₂, and leaves it partly filled, with O), which ranks 0.38 J/m² behind: valence offset −0.64 eV, conduction offset −0.86 eV, dipole −1.20 eV and work of separation 0.97 J/m², with a bare ionisation energy of 8.87 eV for LiB₃O₅ and O–B nearest across (its joined cell's furthest atom, of O, moved 1.03 Å)"], "bonding": "shortest distance across 1.40 Å (O–B, the film's atom first); contacts within 1.17 times their covalent radii and 0.7 Å of both atoms' shortest: O–B 2.6 per nm² at 1.40–1.51 Å, Al–O 4.0 per nm² at 1.74–1.84 Å, O–Li 2.6 per nm² at 2.01 Å", "structure": {"cell_A": [[5.168, 0.0, 0.0], [0.0, 14.656, 0.0], [0.0, 0.0, 53.76]], "symbols": "O Li B O O O B B O O B B O O O Li O B B O Li O O O B B O O B B O O O Li O B B O Li O O O B B O O B B O O O Li O B B O Li O O O B B O O B B O O O Li O B B O Li O O O B B O O B B O O O B Li O O Li B O O O B B O O B B O O O Li O B B O Li O O O B B O O B B O O O Li O B B O Li O O O B B O O B B O O O Li O B B O Li O O O B B O O B B O O O Li O B B O Li O O O B B O O B B O O O B Li O O O Al Al O O Al Al O O O O Al Al O O Al Al O O O O Al Al O O Al Al O O O O Al Al O O Al Al O O O O Al Al O O Al Al O O O O Al Al O O Al Al O O O O Al Al O O Al Al O O O O Al Al O O Al Al O O O O Al Al O O Al Al O O O O Al Al O O Al Al O O O O Al Al O O Al Al O O O O Al Al O O Al Al O O O O Al Al O O Al Al O O O O Al Al O O Al Al O O O O Al Al O O Al Al O O", "substrate_atoms": 180, "positions_from_the_learned_potential_A": [[3.79, 5.81, 7.16], [2.33, 4.88, 7.39], [4.62, 6.18, 8.07], [0.75, 5.59, 8.24], [4.35, 7.16, 9.07], [2.31, 4.62, 9.63], [1.38, 5.57, 9.46], [5.11, 14.64, 10.17], [1.08, 6.55, 10.41], [3.8, 3.0, 10.52], [2.87, 4.1, 10.85], [3.73, 1.83, 11.13], [4.77, 0.89, 11.15], [3.63, 5.19, 11.53], [1.81, 3.66, 11.78], [2.46, 6.78, 11.86], [2.65, 1.44, 11.93], [1.81, 2.47, 12.39], [4.42, 4.88, 12.59], [0.15, 5.87, 13.01], [5.16, 0.51, 13.25], [4.39, 3.7, 13.25], [1.02, 2.16, 13.47], [2.23, 6.41, 13.8], [1.22, 5.49, 13.8], [0.27, 3.25, 14.15], [1.22, 4.33, 14.51], [3.81, 0.67, 14.66], [2.86, 6.91, 15.02], [3.8, 1.83, 15.37], [4.82, 2.75, 15.37], [3.61, 5.82, 15.68], [1.8, 0.03, 15.94], [2.58, 4.15, 15.96], [2.73, 2.2, 16.17], [1.83, 1.21, 16.58], [4.41, 6.12, 16.74], [0.14, 5.13, 17.15], [5.16, 3.17, 17.37], [4.39, 7.3, 17.39], [1.03, 1.51, 17.65], [2.23, 4.58, 17.95], [1.22, 5.5, 17.96], [0.27, 0.42, 18.3], [1.22, 6.66, 18.66], [3.81, 2.99, 18.81], [2.86, 4.08, 19.17], [3.8, 1.83, 19.52], [4.82, 0.92, 19.52], [3.61, 5.17, 19.83], [1.8, 3.64, 20.09], [2.58, 6.84, 20.11], [2.73, 1.47, 20.33], [1.83, 2.45, 20.73], [4.41, 4.88, 20.89], [0.14, 5.86, 21.3], [5.16, 0.49, 21.52], [4.39, 3.69, 21.54], [1.03, 2.15, 21.8], [2.23, 6.41, 22.1], [1.22, 5.49, 22.11], [0.27, 3.25, 22.45], [1.22, 4.33, 22.81], [3.81, 0.67, 22.97], [2.86, 6.91, 23.32], [3.8, 1.83, 23.67], [4.82, 2.75, 23.68], [3.63, 5.86, 24.06], [1.83, 0.03, 24.25], [2.57, 4.21, 24.26], [2.73, 2.22, 24.47], [1.85, 1.22, 24.89], [4.4, 6.18, 25.17], [0.12, 5.17, 25.61], [5.06, 3.15, 25.65], [4.35, 7.36, 25.82], [1.04, 1.53, 25.94], [2.22, 4.64, 26.46], [1.15, 5.56, 26.47], [0.25, 0.4, 26.49], [1.13, 6.72, 27.13], [3.7, 2.88, 27.13], [2.64, 3.74, 27.44], [3.88, 1.76, 27.98], [4.7, 0.74, 27.65], [2.03, 3.68, 28.63], [3.18, 1.59, 29.12], [2.11, 2.5, 29.48], [0.46, 0.04, 29.17], [0.88, 1.79, 29.59], [3.79, 13.14, 7.16], [2.33, 12.21, 7.39], [4.62, 13.5, 8.07], [0.75, 12.92, 8.24], [4.35, 14.49, 9.07], [2.31, 11.95, 9.63], [1.38, 12.9, 9.46], [5.11, 7.32, 10.17], [1.08, 13.88, 10.41], [3.8, 10.33, 10.52], [2.87, 11.42, 10.85], [3.73, 9.16, 11.13], [4.77, 8.22, 11.15], [3.63, 12.52, 11.53], [1.81, 10.99, 11.78], [2.46, 14.11, 11.86], [2.65, 8.77, 11.93], [1.81, 9.79, 12.39], [4.42, 12.21, 12.59], [0.15, 13.2, 13.01], [5.16, 7.84, 13.25], [4.39, 11.03, 13.25], [1.02, 9.49, 13.47], [2.23, 13.74, 13.8], [1.22, 12.82, 13.8], [0.27, 10.58, 14.15], [1.22, 11.66, 14.51], [3.81, 8.0, 14.66], [2.86, 14.24, 15.02], [3.8, 9.16, 15.37], [4.82, 10.08, 15.37], [3.61, 13.15, 15.68], [1.8, 7.36, 15.94], [2.58, 11.48, 15.96], [2.73, 9.52, 16.17], [1.83, 8.54, 16.58], [4.41, 13.44, 16.74], [0.14, 12.46, 17.15], [5.16, 10.5, 17.37], [4.39, 14.63, 17.39], [1.03, 8.84, 17.65], [2.23, 11.91, 17.95], [1.22, 12.83, 17.96], [0.27, 7.74, 18.3], [1.22, 13.98, 18.66], [3.81, 10.32, 18.81], [2.86, 11.41, 19.17], [3.8, 9.16, 19.52], [4.82, 8.24, 19.52], [3.61, 12.5, 19.83], [1.8, 10.96, 20.09], [2.58, 14.17, 20.11], [2.73, 8.8, 20.33], [1.83, 9.78, 20.73], [4.41, 12.2, 20.89], [0.14, 13.19, 21.3], [5.16, 7.82, 21.52], [4.39, 11.02, 21.54], [1.03, 9.48, 21.8], [2.23, 13.74, 22.1], [1.22, 12.82, 22.11], [0.27, 10.58, 22.45], [1.22, 11.66, 22.81], [3.81, 8.0, 22.97], [2.86, 14.24, 23.32], [3.8, 9.16, 23.67], [4.82, 10.08, 23.68], [3.61, 13.1, 23.92], [1.8, 7.35, 24.24], [2.62, 11.44, 24.14], [2.74, 9.51, 24.48], [1.85, 8.52, 24.92], [4.45, 13.42, 24.94], [0.12, 12.41, 25.44], [5.15, 10.42, 25.58], [4.48, 14.64, 25.47], [1.05, 8.84, 25.97], [2.2, 11.89, 26.21], [1.18, 12.83, 26.23], [0.24, 7.83, 26.73], [1.18, 13.97, 26.91], [3.83, 10.46, 27.07], [3.04, 11.56, 27.26], [3.95, 9.49, 28.12], [4.89, 8.51, 27.94], [3.08, 12.31, 28.38], [3.19, 9.68, 29.21], [2.19, 12.21, 29.42], [1.11, 9.36, 29.34], [1.01, 11.53, 29.4], [2.64, 7.83, 46.6], [0.05, 8.68, 46.6], [1.74, 9.33, 46.19], [4.32, 7.19, 46.19], [0.62, 6.08, 45.72], [3.2, 5.56, 45.72], [2.06, 7.02, 44.96], [4.65, 4.62, 44.96], [1.35, 8.73, 44.49], [3.93, 7.79, 44.49], [4.74, 5.35, 43.24], [2.16, 6.29, 43.24], [3.99, 7.04, 42.84], [1.4, 9.48, 42.84], [2.85, 8.53, 42.16], [0.26, 7.99, 42.16], [4.29, 4.6, 41.47], [1.71, 7.03, 41.47], [3.54, 6.29, 41.11], [0.95, 5.34, 41.11], [1.8, 7.78, 39.78], [4.39, 8.74, 39.77], [1.05, 9.48, 39.42], [3.63, 7.04, 39.42], [5.07, 6.09, 38.72], [2.49, 5.54, 38.73], [1.35, 7.04, 38.04], [3.94, 4.59, 38.04], [0.6, 8.74, 37.68], [3.18, 7.78, 37.68], [4.03, 5.34, 36.34], [1.44, 6.29, 36.34], [3.27, 7.03, 35.98], [0.69, 9.48, 35.98], [2.14, 8.53, 35.32], [4.72, 8.0, 35.32], [3.56, 4.61, 34.63], [0.99, 7.04, 34.63], [2.83, 6.31, 34.24], [0.25, 5.35, 34.24], [1.09, 7.82, 33.0], [3.71, 8.78, 32.92], [0.36, 9.5, 32.51], [2.96, 7.12, 32.55], [4.37, 6.14, 31.82], [1.77, 5.57, 31.79], [0.73, 7.14, 31.32], [3.27, 4.57, 31.34], [5.09, 8.68, 30.85], [2.39, 7.79, 30.9], [2.64, 12.72, 46.6], [0.05, 13.57, 46.6], [1.74, 14.21, 46.19], [4.32, 12.08, 46.19], [0.62, 10.96, 45.72], [3.2, 10.44, 45.72], [2.06, 11.9, 44.96], [4.65, 9.5, 44.96], [1.35, 13.61, 44.49], [3.93, 12.68, 44.49], [4.74, 10.23, 43.24], [2.16, 11.17, 43.24], [3.99, 11.92, 42.84], [1.4, 14.37, 42.84], [2.85, 13.42, 42.16], [0.26, 12.87, 42.16], [4.29, 9.48, 41.47], [1.71, 11.92, 41.47], [3.54, 11.18, 41.11], [0.95, 10.23, 41.11], [1.8, 12.67, 39.78], [4.39, 13.62, 39.77], [1.05, 14.36, 39.42], [3.63, 11.93, 39.42], [5.07, 10.98, 38.72], [2.49, 10.43, 38.73], [1.35, 11.93, 38.04], [3.94, 9.48, 38.04], [0.6, 13.62, 37.68], [3.18, 12.67, 37.68], [4.03, 10.22, 36.34], [1.44, 11.18, 36.34], [3.27, 11.92, 35.98], [0.69, 14.37, 35.98], [2.13, 13.41, 35.28], [4.72, 12.87, 35.3], [3.58, 9.48, 34.6], [0.99, 11.92, 34.59], [2.82, 11.17, 34.24], [0.24, 10.25, 34.22], [1.1, 12.65, 32.86], [3.65, 13.55, 32.91], [0.41, 14.38, 32.5], [2.88, 11.84, 32.53], [4.31, 10.98, 31.7], [1.8, 10.47, 31.75], [0.52, 12.0, 31.1], [3.34, 9.33, 30.98], [5.0, 13.69, 30.81], [2.44, 12.9, 30.61], [2.64, 2.95, 46.6], [0.05, 3.8, 46.6], [1.74, 4.44, 46.19], [4.32, 2.31, 46.19], [0.62, 1.19, 45.72], [3.2, 0.67, 45.72], [2.06, 2.13, 44.96], [4.65, 14.39, 44.96], [1.35, 3.84, 44.49], [3.93, 2.91, 44.49], [4.74, 0.46, 43.24], [2.16, 1.4, 43.24], [3.99, 2.15, 42.84], [1.4, 4.6, 42.84], [2.85, 3.65, 42.16], [0.26, 3.1, 42.16], [4.29, 14.37, 41.47], [1.71, 2.15, 41.47], [3.54, 1.41, 41.11], [0.95, 0.46, 41.11], [1.8, 2.9, 39.78], [4.39, 3.85, 39.77], [1.05, 4.59, 39.42], [3.63, 2.16, 39.42], [5.07, 1.2, 38.72], [2.49, 0.66, 38.73], [1.35, 2.16, 38.04], [3.94, 14.36, 38.04], [0.6, 3.85, 37.68], [3.18, 2.9, 37.68], [4.03, 0.45, 36.34], [1.44, 1.41, 36.34], [3.27, 2.15, 35.98], [0.69, 4.6, 35.98], [2.13, 3.64, 35.32], [4.72, 3.1, 35.32], [3.58, 14.36, 34.58], [0.98, 2.14, 34.62], [2.82, 1.4, 34.25], [0.23, 0.44, 34.22], [1.03, 2.89, 32.96], [3.58, 3.86, 33.01], [0.35, 4.62, 32.54], [2.84, 2.16, 32.55], [4.33, 1.23, 31.84], [1.85, 0.65, 31.86], [0.47, 2.33, 31.18], [3.33, 14.38, 31.26], [4.9, 3.92, 30.93], [2.39, 3.04, 30.89]], "relaxed_positions_A": [[3.79, 5.81, 7.16], [2.33, 4.88, 7.39], [4.62, 6.18, 8.07], [0.75, 5.59, 8.24], [4.35, 7.16, 9.07], [2.31, 4.62, 9.63], [1.38, 5.57, 9.46], [5.11, 14.64, 10.17], [1.08, 6.55, 10.41], [3.8, 3.0, 10.52], [2.87, 4.1, 10.85], [3.73, 1.83, 11.13], [4.77, 0.89, 11.15], [3.63, 5.19, 11.53], [1.81, 3.66, 11.78], [2.46, 6.78, 11.86], [2.65, 1.44, 11.93], [1.81, 2.47, 12.39], [4.42, 4.88, 12.59], [0.15, 5.87, 13.01], [5.16, 0.51, 13.25], [4.39, 3.7, 13.25], [1.02, 2.16, 13.47], [2.23, 6.41, 13.8], [1.22, 5.49, 13.8], [0.27, 3.25, 14.15], [1.22, 4.33, 14.51], [3.81, 0.67, 14.66], [2.86, 6.91, 15.02], [3.8, 1.83, 15.37], [4.82, 2.75, 15.37], [3.61, 5.82, 15.68], [1.8, 0.03, 15.94], [2.58, 4.15, 15.96], [2.73, 2.2, 16.17], [1.83, 1.21, 16.58], [4.41, 6.12, 16.74], [0.14, 5.13, 17.15], [5.16, 3.17, 17.37], [4.39, 7.3, 17.39], [1.03, 1.51, 17.65], [2.23, 4.58, 17.95], [1.22, 5.5, 17.96], [0.27, 0.42, 18.3], [1.22, 6.66, 18.66], [3.81, 2.99, 18.81], [2.86, 4.08, 19.17], [3.8, 1.83, 19.52], [4.82, 0.92, 19.52], [3.61, 5.17, 19.83], [1.8, 3.64, 20.09], [2.58, 6.84, 20.11], [2.73, 1.47, 20.33], [1.83, 2.45, 20.73], [4.41, 4.88, 20.89], [0.14, 5.86, 21.3], [5.16, 0.49, 21.52], [4.39, 3.69, 21.54], [1.03, 2.15, 21.8], [2.23, 6.41, 22.1], [1.22, 5.49, 22.11], [0.27, 3.25, 22.45], [1.22, 4.33, 22.81], [3.81, 0.67, 22.97], [2.86, 6.91, 23.32], [3.8, 1.83, 23.67], [4.82, 2.75, 23.68], [3.63, 5.85, 24.05], [1.83, 0.03, 24.25], [2.55, 4.21, 24.29], [2.73, 2.21, 24.47], [1.84, 1.22, 24.89], [4.41, 6.17, 25.15], [0.13, 5.16, 25.6], [5.06, 3.15, 25.67], [4.36, 7.35, 25.8], [1.03, 1.53, 25.94], [2.24, 4.63, 26.44], [1.17, 5.55, 26.45], [0.24, 0.4, 26.5], [1.15, 6.71, 27.1], [3.72, 2.88, 27.14], [2.66, 3.75, 27.43], [3.89, 1.76, 28.0], [4.69, 0.74, 27.66], [2.05, 3.71, 28.61], [3.19, 1.61, 29.14], [2.11, 2.53, 29.5], [0.46, 0.06, 29.19], [0.89, 1.82, 29.58], [3.79, 13.14, 7.16], [2.33, 12.21, 7.39], [4.62, 13.5, 8.07], [0.75, 12.92, 8.24], [4.35, 14.49, 9.07], [2.31, 11.95, 9.63], [1.38, 12.9, 9.46], [5.11, 7.32, 10.17], [1.08, 13.88, 10.41], [3.8, 10.33, 10.52], [2.87, 11.42, 10.85], [3.73, 9.16, 11.13], [4.77, 8.22, 11.15], [3.63, 12.52, 11.53], [1.81, 10.99, 11.78], [2.46, 14.11, 11.86], [2.65, 8.77, 11.93], [1.81, 9.79, 12.39], [4.42, 12.21, 12.59], [0.15, 13.2, 13.01], [5.16, 7.84, 13.25], [4.39, 11.03, 13.25], [1.02, 9.49, 13.47], [2.23, 13.74, 13.8], [1.22, 12.82, 13.8], [0.27, 10.58, 14.15], [1.22, 11.66, 14.51], [3.81, 8.0, 14.66], [2.86, 14.24, 15.02], [3.8, 9.16, 15.37], [4.82, 10.08, 15.37], [3.61, 13.15, 15.68], [1.8, 7.36, 15.94], [2.58, 11.48, 15.96], [2.73, 9.52, 16.17], [1.83, 8.54, 16.58], [4.41, 13.44, 16.74], [0.14, 12.46, 17.15], [5.16, 10.5, 17.37], [4.39, 14.63, 17.39], [1.03, 8.84, 17.65], [2.23, 11.91, 17.95], [1.22, 12.83, 17.96], [0.27, 7.74, 18.3], [1.22, 13.98, 18.66], [3.81, 10.32, 18.81], [2.86, 11.41, 19.17], [3.8, 9.16, 19.52], [4.82, 8.24, 19.52], [3.61, 12.5, 19.83], [1.8, 10.96, 20.09], [2.58, 14.17, 20.11], [2.73, 8.8, 20.33], [1.83, 9.78, 20.73], [4.41, 12.2, 20.89], [0.14, 13.19, 21.3], [5.16, 7.82, 21.52], [4.39, 11.02, 21.54], [1.03, 9.48, 21.8], [2.23, 13.74, 22.1], [1.22, 12.82, 22.11], [0.27, 10.58, 22.45], [1.22, 11.66, 22.81], [3.81, 8.0, 22.97], [2.86, 14.24, 23.32], [3.8, 9.16, 23.67], [4.82, 10.08, 23.68], [3.6, 13.1, 23.93], [1.8, 7.35, 24.24], [2.6, 11.45, 24.18], [2.74, 9.52, 24.49], [1.84, 8.52, 24.91], [4.44, 13.41, 24.95], [0.12, 12.41, 25.45], [5.16, 10.43, 25.6], [4.46, 14.64, 25.48], [1.05, 8.84, 25.97], [2.2, 11.87, 26.23], [1.18, 12.83, 26.25], [0.25, 7.82, 26.72], [1.19, 13.98, 26.91], [3.84, 10.44, 27.07], [3.05, 11.54, 27.27], [3.95, 9.47, 28.11], [4.88, 8.47, 27.93], [3.11, 12.3, 28.4], [3.18, 9.67, 29.19], [2.2, 12.22, 29.41], [1.11, 9.32, 29.37], [1.01, 11.56, 29.38], [2.63, 7.85, 46.59], [0.05, 8.7, 46.59], [1.73, 9.34, 46.19], [4.31, 7.2, 46.19], [0.61, 6.09, 45.72], [3.2, 5.57, 45.72], [2.06, 7.03, 44.95], [4.64, 4.63, 44.95], [1.34, 8.74, 44.48], [3.92, 7.81, 44.48], [4.73, 5.36, 43.23], [2.15, 6.3, 43.23], [3.98, 7.05, 42.84], [1.4, 9.5, 42.84], [2.84, 8.55, 42.15], [0.26, 8.0, 42.15], [4.29, 4.61, 41.46], [1.7, 7.05, 41.46], [3.53, 6.31, 41.1], [0.94, 5.35, 41.1], [1.79, 7.8, 39.77], [4.38, 8.75, 39.77], [1.04, 9.49, 39.41], [3.62, 7.06, 39.41], [5.07, 6.1, 38.72], [2.48, 5.56, 38.72], [1.35, 7.06, 38.03], [3.93, 4.61, 38.03], [0.59, 8.75, 37.67], [3.17, 7.8, 37.67], [4.02, 5.35, 36.34], [1.44, 6.31, 36.34], [3.27, 7.05, 35.98], [0.68, 9.5, 35.98], [2.13, 8.55, 35.31], [4.71, 8.01, 35.31], [3.55, 4.62, 34.63], [0.99, 7.06, 34.63], [2.83, 6.32, 34.23], [0.24, 5.36, 34.24], [1.08, 7.83, 33.0], [3.68, 8.8, 32.92], [0.34, 9.52, 32.5], [2.94, 7.15, 32.55], [4.35, 6.16, 31.82], [1.75, 5.59, 31.79], [0.71, 7.16, 31.32], [3.26, 4.61, 31.34], [5.08, 8.7, 30.85], [2.37, 7.81, 30.89], [2.63, 12.73, 46.59], [0.05, 13.58, 46.59], [1.73, 14.23, 46.19], [4.31, 12.09, 46.19], [0.61, 10.98, 45.72], [3.2, 10.46, 45.72], [2.06, 11.92, 44.95], [4.64, 9.51, 44.95], [1.34, 13.63, 44.48], [3.92, 12.69, 44.48], [4.73, 10.25, 43.23], [2.15, 11.18, 43.23], [3.98, 11.94, 42.84], [1.4, 14.38, 42.84], [2.84, 13.43, 42.15], [0.26, 12.89, 42.15], [4.29, 9.5, 41.46], [1.7, 11.93, 41.46], [3.53, 11.19, 41.1], [0.94, 10.24, 41.1], [1.79, 12.68, 39.77], [4.38, 13.64, 39.77], [1.04, 14.38, 39.41], [3.62, 11.94, 39.41], [5.07, 10.99, 38.72], [2.48, 10.44, 38.72], [1.35, 11.94, 38.03], [3.93, 9.49, 38.03], [0.59, 13.64, 37.67], [3.17, 12.68, 37.67], [4.02, 10.24, 36.34], [1.44, 11.19, 36.34], [3.27, 11.93, 35.98], [0.68, 14.38, 35.98], [2.12, 13.43, 35.28], [4.71, 12.89, 35.28], [3.58, 9.5, 34.6], [0.99, 11.94, 34.59], [2.81, 11.18, 34.23], [0.23, 10.27, 34.21], [1.09, 12.67, 32.85], [3.64, 13.57, 32.91], [0.4, 14.39, 32.51], [2.87, 11.86, 32.52], [4.3, 11.0, 31.69], [1.78, 10.49, 31.74], [0.51, 12.02, 31.09], [3.33, 9.35, 30.98], [4.99, 13.71, 30.81], [2.44, 12.91, 30.61], [2.63, 2.96, 46.59], [0.05, 3.81, 46.59], [1.73, 4.46, 46.19], [4.31, 2.32, 46.19], [0.61, 1.2, 45.72], [3.2, 0.69, 45.72], [2.06, 2.15, 44.95], [4.64, 14.4, 44.95], [1.34, 3.85, 44.48], [3.92, 2.92, 44.48], [4.73, 0.48, 43.23], [2.15, 1.41, 43.23], [3.98, 2.17, 42.84], [1.4, 4.61, 42.84], [2.84, 3.66, 42.15], [0.26, 3.12, 42.15], [4.29, 14.38, 41.46], [1.7, 2.16, 41.46], [3.53, 1.42, 41.1], [0.94, 0.47, 41.1], [1.79, 2.91, 39.77], [4.38, 3.87, 39.77], [1.04, 4.61, 39.41], [3.62, 2.17, 39.41], [5.07, 1.22, 38.72], [2.48, 0.67, 38.72], [1.35, 2.17, 38.03], [3.93, 14.38, 38.03], [0.59, 3.87, 37.67], [3.17, 2.91, 37.67], [4.02, 0.47, 36.34], [1.44, 1.42, 36.34], [3.27, 2.16, 35.98], [0.68, 4.61, 35.98], [2.12, 3.66, 35.32], [4.71, 3.12, 35.32], [3.57, 14.37, 34.58], [0.97, 2.16, 34.62], [2.8, 1.41, 34.25], [0.23, 0.46, 34.22], [1.02, 2.9, 32.94], [3.57, 3.87, 33.0], [0.34, 4.63, 32.54], [2.82, 2.17, 32.55], [4.3, 1.24, 31.84], [1.83, 0.67, 31.85], [0.44, 2.34, 31.18], [3.32, 14.4, 31.27], [4.89, 3.95, 30.93], [2.38, 3.07, 30.89]], "largest_force_eV_per_A": 0.09}, "notes_on_the_results": {"warnings": ["LiB₃O₅'s bare levels, and so the dipole, are those of its partly filled plane, and may be far from a real surface's. So may the line-up, where the crystals hardly bond.", "The joined cell has rearranged, moving an atom of B in LiB₃O₅ by 2.5 Å, and another search could end elsewhere.", "The crystals have begun to react or mix, and the values include that. These atoms have lost at least half of their shortest bonds to their own crystal, and are bonded to the other: 1 O of LiB₃O₅ (from B to Al)."]}, "run_times": ["structure search with the learned potential PET-MAD and D3 (330 atoms): 2,297 s on 16 vCPUs (AMD EPYC).", "r²SCAN+rVV10 potentials and edges of a bulk crystal in our DFT code, 2 runs (10 to 36 atoms): 8 s each on 16 vCPUs (AMD EPYC).", "HSE06 band edges of a bulk crystal in our DFT code (36 atoms): 11 s on 60 vCPUs (AMD EPYC).", "HSE06 band edges of a bulk crystal in our DFT code (10 atoms): 20 s on 16 vCPUs (Intel Xeon).", "r²SCAN+rVV10 relaxation of a slab in our DFT code, 5 runs (150 to 330 atoms): 104 to 1,350 s each on 16 vCPUs (AMD EPYC).", "r²SCAN+rVV10 single point of a slab in our DFT code, 5 runs (150 to 330 atoms): 54 to 415 s each on 16 vCPUs (AMD EPYC, Intel Xeon)."]}